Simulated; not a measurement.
{"material": "amorphous Al₆₀Si₄₀ oxynitride with 35% N", "family": "silicate, aluminate and oxynitride glasses", "design": {"Al": 60, "Mg": 0, "Sr": 0, "La": 0, "Y": 0, "Sc": 0, "Ta": 0, "Ti": 0, "nitrogen": 35}, "nominal_atomic_percent": {"Al": 24.52, "Si": 16.35, "O": 38.44, "N": 20.7}, "method": "One small cell of this glass, which a learned potential quenched from the melt. r²SCAN in the DFT code relaxed the atoms without spin, in a cell whose volume the potential had set, and HSE06 was run on the result. A gap lies between a cell's highest filled and lowest empty levels at Γ, so tail and defect states count. The formation energy is from the elements' crystals and O₂ and N₂ molecules, with no correction. The quench is many orders of magnitude faster than any real melt's, and the glass has no hydrogen or pores, so a deposited film may be denser or lighter. This composition may crystallise, unmix or lose nitrogen when it is really melted.", "check_against_measurements": "None of these values has been checked against measurements.", "atoms_in_the_cell": {"Al": 19, "N": 17, "O": 31, "Si": 14}, "shows_crystalline_order": false, "formation_energy_ev_per_atom": -2.299, "r2scan_gap_ev": 3.622, "hse06_gap_ev": 4.646, "relaxation": {"converged": true, "steps": 9, "energy_change_ev": -0.102, "largest_force_left_ev_per_angstrom": 0.023}, "structure_from_the_learned_potential": {"cubic_cell_side_angstrom": 9.858, "positions_angstrom": {"Al": [[9.82, 4.664, 0.156], [3.461, 9.29, 5.078], [6.067, 9.174, 5.527], [4.036, 8.328, 7.743], [1.903, 4.958, 4.679], [7.177, 5.087, 0.57], [0.425, 2.143, 7.775], [2.305, 7.419, 3.387], [1.479, 5.11, 8.001], [5.075, 7.088, 9.856], [7.992, 3.568, 5.932], [2.771, 3.034, 0.159], [9.777, 8.562, 8.187], [9.109, 7.89, 0.847], [0.919, 0.624, 0.475], [3.468, 3.741, 7.075], [8.679, 0.49, 6.126], [8.202, 8.43, 3.87], [5.513, 1.587, 1.158]], "N": [[5.726, 7.197, 1.746], [6.581, 1.338, 9.304], [7.969, 8.241, 5.703], [7.236, 1.985, 1.849], [6.802, 3.519, 7.387], [6.86, 0.461, 6.978], [3.423, 7.371, 9.132], [4.412, 2.149, 7.577], [2.1, 1.456, 9.202], [4.571, 7.911, 6.041], [8.722, 5.251, 5.486], [4.679, 5.139, 6.661], [6.602, 4.607, 2.223], [0.871, 1.296, 2.291], [9.383, 8.648, 2.471], [0.817, 8.584, 9.821], [9.177, 3.926, 2.923]], "O": [[5.749, 6.145, 4.371], [2.907, 4.225, 8.711], [4.792, 0.498, 5.065], [9.746, 7.016, 7.339], [3.888, 8.401, 3.442], [5.613, 8.542, 8.739], [0.79, 6.125, 3.848], [8.191, 3.726, 0.099], [4.209, 2.686, 1.03], [2.01, 2.28, 6.799], [9.047, 2.262, 6.45], [7.169, 3.026, 4.475], [1.699, 9.025, 4.177], [3.184, 6.172, 4.473], [8.011, 6.553, 3.276], [5.059, 9.824, 1.53], [0.267, 3.893, 8.384], [9.319, 1.466, 9.623], [2.05, 4.847, 6.388], [0.084, 0.196, 7.342], [9.137, 0.352, 4.421], [7.161, 6.232, 7.331], [1.244, 3.663, 1.109], [5.873, 5.512, 9.272], [1.148, 5.991, 9.496], [6.48, 8.895, 3.672], [8.643, 6.141, 0.571], [2.268, 7.074, 1.723], [2.985, 9.623, 7.081], [1.84, 3.51, 3.763], [8.157, 8.743, 9.177]], "Si": [[0.431, 9.837, 3.3], [6.863, 9.594, 8.587], [8.404, 6.716, 6.39], [6.079, 2.004, 7.657], [7.929, 2.104, 0.315], [6.382, 6.096, 2.909], [9.14, 5.422, 3.862], [0.82, 3.007, 2.617], [7.485, 3.284, 2.928], [6.088, 5.045, 7.607], [5.249, 8.65, 2.582], [4.555, 6.318, 5.446], [2.953, 1.287, 7.723], [2.014, 7.319, 0.168]]}}, "structure_relaxed_by_dft": {"cubic_cell_side_angstrom": 9.858, "positions_angstrom": {"Al": [[9.809, 4.636, 0.155], [3.487, 9.312, 5.05], [6.055, 9.212, 5.521], [4.037, 8.322, 7.729], [1.886, 4.969, 4.682], [7.164, 5.074, 0.581], [0.462, 2.128, 7.759], [2.306, 7.425, 3.381], [1.484, 5.085, 8.004], [5.077, 7.092, 0.007], [8.006, 3.569, 5.94], [2.775, 3.031, 0.144], [9.784, 8.564, 8.185], [9.113, 7.885, 0.85], [0.924, 0.636, 0.481], [3.471, 3.736, 7.066], [8.685, 0.488, 6.132], [8.191, 8.439, 3.862], [5.488, 1.58, 1.182]], "N": [[5.733, 7.194, 1.748], [6.571, 1.331, 9.319], [7.965, 8.249, 5.701], [7.212, 1.967, 1.888], [6.816, 3.529, 7.397], [6.858, 0.487, 6.976], [3.425, 7.362, 9.128], [4.42, 2.157, 7.604], [2.051, 1.487, 9.165], [4.591, 7.934, 6.023], [8.731, 5.255, 5.483], [4.685, 5.133, 6.647], [6.582, 4.591, 2.233], [0.895, 1.297, 2.306], [9.378, 8.657, 2.464], [0.825, 8.579, 9.815], [9.173, 3.911, 2.948]], "O": [[5.743, 6.142, 4.367], [2.911, 4.225, 8.698], [4.802, 0.53, 5.047], [9.745, 7.021, 7.338], [3.89, 8.402, 3.428], [5.611, 8.552, 8.73], [0.788, 6.136, 3.835], [8.177, 3.701, 0.117], [4.205, 2.681, 1.005], [2.053, 2.289, 6.765], [9.07, 2.257, 6.439], [7.155, 3.019, 4.501], [1.702, 9.03, 4.176], [3.171, 6.182, 4.483], [8.009, 6.561, 3.282], [5.035, 9.806, 1.508], [0.271, 3.875, 8.385], [9.291, 1.422, 9.682], [2.041, 4.836, 6.388], [0.093, 0.194, 7.341], [9.131, 0.358, 4.422], [7.151, 6.25, 7.319], [1.245, 3.659, 1.11], [5.868, 5.515, 9.268], [1.145, 5.974, 9.499], [6.472, 8.908, 3.665], [8.643, 6.127, 0.578], [2.264, 7.071, 1.719], [3.002, 9.628, 7.095], [1.854, 3.521, 3.762], [8.156, 8.723, 9.158]], "Si": [[0.419, 9.847, 3.307], [6.875, 9.599, 8.579], [8.408, 6.725, 6.382], [6.084, 2.014, 7.676], [7.913, 2.074, 0.361], [6.388, 6.084, 2.913], [9.144, 5.425, 3.851], [0.833, 3.013, 2.62], [7.475, 3.277, 2.952], [6.093, 5.053, 7.597], [5.255, 8.655, 2.572], [4.555, 6.331, 5.448], [2.96, 1.293, 7.715], [2.011, 7.306, 0.164]]}}, "run_times": ["a learned potential's quench at 7 K/ps in LAMMPS, 4 melts to a run, 4 runs (399 to 401 atoms): 3,792 to 5,922 s each on 4 vCPUs (AMD EPYC, Intel Xeon).", "a learned potential's quench of 6 small cells in LAMMPS (83 atoms): 231 s on 4 vCPUs (Intel Xeon).", "r²SCAN relaxation, 6 runs (81 to 83 atoms): 14 to 33 s each on 16 vCPUs (AMD EPYC, Intel Xeon).", "r²SCAN single point, 6 runs (81 to 83 atoms): 6 to 9 s each on 16 vCPUs (AMD EPYC, Intel Xeon).", "HSE06 single point, 6 runs (81 to 83 atoms): 11 to 21 s each on 16 vCPUs (AMD EPYC, Intel Xeon)."]}